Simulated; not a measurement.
{"property": "local vibrational modes of a defect", "host": "α-Al₂O₃", "formula": "Al2O3", "defect": "F on a site of O paired with an interstitial H", "symbol": "F_O–H_i", "charge": "-2", "space_group_of_the_host": "R-3c", "series": ["Local modes of an interstitial H paired with another defect, in α-Al₂O₃", "Local modes of F_O–H_i in α-Al₂O₃, by charge", "Local modes of F_O–H_i(-2) across hosts"], "method": "Every value is calculated by DFT, and not measured, in the plane-wave PAW program VASP 6.6.1, and is in the meta-GGA r²SCAN unless it's under another method's name. The cell has 190 sites, on the lattice of r²SCAN in our DFT code, with one mean-value k-point, a cutoff of 500 eV and the PAW files Al, F_GW_new, H_GW and O_GW_new. Its charge has a uniform background, and its forces no correction for that. Each run began with a rough one in PBEsol, from neutral atoms, whose mismatch in charge can set off a BRMIX warning there. The form and spin that it starts from were the lowest at this charge in HSE06, in a search of many sites, shapes and spins in our DFT code, on an earlier build, in which this charge is stable for some Fermi levels. That leaves out states whose carrier spreads into the host's bands. Such a search misses a lower form in about 4% of cases. r²SCAN relaxed that start, and moved each light atom (H#2 and F#1) by ±0.02 Å along three axes. The other force constants began as the perfect supercell's in r²SCAN, with guessed springs for new bonds. Those that a local mode needs were then calculated, by further moves along it, until at least 95% of it lay along calculated moves. That analysis is by our own code. To compare methods, r²SCAN, the screened hybrid HSE06 and the GGAs PBEsol and RPBE were each set to relax the defect in a cell of 80 sites with one k-point, and to move it there along the highest of those modes, up to three (only the highest of a degenerate set), allowing for a small change in their shape. All keep that one lattice. Each method's own would change its values. A stretch's anharmonic levels solve Schrödinger's equation on r²SCAN's curve along that mode alone. That leaves out its coupling to bends, rotation and the neighbours' own motion, which matters most for H between two atoms or in a strong hydrogen bond. There is no dispersion term, spin–orbit coupling, temperature or zero-point expansion of the lattice.", "lab_check": "For modes of H, r²SCAN passed a check against 43 measured lines, mostly stretches, in Si, Ge, III–V and II–VI compounds and oxides. Taking the anharmonic fundamental where one is given, it was 3.3% off on average and 12% at worst, and its changes between defects in one host were 15% off, with the right sign in all 61 that were over 3%. Ten of those stretches have only a harmonic value, which was 5% too high on average. With the same anharmonic shifts, HSE06 was about 4% off (mostly too high), PBEsol 6% (mostly too low) and RPBE 3%. For modes of heavier atoms, r²SCAN passed a check against 45 measured lines in semiconductors, with none in an oxide. It found no mode for one. Its harmonic values of the rest were 2.0% off on average and 9% at worst, and its changes between defects in one host were 8% off, with the right sign in 269 of the 270 that were over 3%. HSE06 was about 2% off, and PBEsol and RPBE 3 to 4% too low. Over both H and heavier atoms, 45 isotope shifts were 4.6% off. Most of the measured lines were read in abstracts, reviews and tables, and no mode in a gap of the host's bands was among them.", "known_error": "Most defects' modes in such crystals differ by under 3% between this cell and a smaller one. But among those for which the smaller was given up, as here, they differed by up to 15%, and no cell larger than this one was tried. Harder PAW files at 950 eV changed 115 defects' modes by 0.5% on average and 7% at most. Moving every atom changed three defects' by at most 0.2%. A mode near a band's edge can count as local in one cell and not in another, and one can be missed if it's weakly localised, above all in a gap, or if it lies mostly on a displaced neighbour. Under 1,000 cm⁻¹ HSE06's values, which come from its forces, are now and then rough. ", "definitions": "A local mode here lies outside the perfect crystal's phonon bands (over 1% above their top, or in a gap and 2.5% clear of them), and has at least 30% of its kinetic energy on the light atoms and their neighbours. The defect's other atoms may have modes of their own, which are given apart, and only where they were calculated and lie over 2% above the bands. The point group is that of the atoms within about 3 Å of the defect, to 0.05 Å. Modes that it makes degenerate are given as one, at their mean, since the cell's shape and its k-points can split them, and can lower the point group too. Wavenumbers are harmonic unless they're called anharmonic, and are for each element's commonest isotope. Whether a mode shows in infrared absorption or Raman scattering isn't calculated. A light atom's force constants and own wavenumbers are with every other atom held, along its three principal axes, and aren't lines of a spectrum. Its quartiles are those of the wavenumbers among which its kinetic energy along that axis is shared once all atoms move. Inside the host's bands these are rough, since they rest mostly on the perfect crystal's force constants, and are no sharp lines. A small v is a vacancy.", "notes": ["A smaller cell, of 80 sites, was tried first and given up. A light atom's bond came out 0.6% off the search's."], "structure_in_r²SCAN": {"shape": "One F lies between the sites, with 2 Al at 1.71 to 1.83 Å and 1 O at 2.22 Å. One H lies between the sites, with 2 Al at 1.54 to 1.62 Å. A 4-fold site of O is empty, 1.10 Å from the F and 1.81 Å from the H. Those two atoms are 2.39 Å apart. Of the host's other atoms, these have drawn together: Al–Al from 3.50 to 2.80 Å. Of the host's other atoms, these have drawn apart: O–Al from 1.97 to 2.59 Å and O–Al from 1.97 to 2.71 Å.", "point_group": "C1", "atoms_Å": {"F#1": "0.000 0.000 0.000", "H#2": "0.026 1.710 1.673", "Al#3": "-0.151 1.820 0.146", "Al#4": "0.120 1.977 3.271", "Al#5": "0.327 -0.925 1.399"}, "largest_force_left_eV/Å": 0.009}, "electrons_in_r²SCAN": {"net_spin_μB": 0, "least_gap_within_one_spin_at_the_k_point_eV": 2.87, "energies_of_other_net_spins_above_it_unrelaxed_with_80_sites_and_one_k_point_eV": {"2 μB": 2.92}}, "top_of_the_host's_phonon_bands_in_r²SCAN": "877 cm⁻¹, from the force constants of a perfect cell of 190 sites. Those lack the long-range field of the longest longitudinal optical waves, which may lie higher, or in a gap. Without that field a gap among the optical bands can also close, and a mode in it then isn't listed.", "local_modes": [{"r²SCAN_wavenumber_cm⁻¹": 2524, "degeneracy": 1, "lies": "188% above the host's phonon bands", "motion": "H#2 moves to and fro between Al#3 and Al#4, lengthening one distance as it shortens the other: an asymmetric stretch.", "shares_of_its_kinetic_energy": {"H#2": 0.98}, "moves_for_a_longest_of_1": {"H#2": "0.07 -0.03 1.00"}, "changes_of_bonds_with_those_moves": {"H#2–Al#3": 1.02, "H#2–Al#4": -0.99}, "direction_of_H#2's_move": "4° from the c axis", "isotopes_in_r²SCAN": [{"change": "D in place of H at H#2", "wavenumber_cm⁻¹": 1802, "shift_cm⁻¹": -722.7, "ratio_of_H's_to_D's": 1.401}], "anharmonic_in_r²SCAN": {"fundamental_cm⁻¹": "not given, as the stretch pulls on the neighbours too hard for one coordinate to describe it, which makes its harmonic value rough too", "change_in_Al#3–H#2_in_Å_and_energy_in_eV": ["-0.295 1.249", "-0.148 0.274", "0.000 0.000", "0.148 0.248", "0.295 1.027", "0.443 2.541"]}, "by_method_with_80_sites_and_one_k_point_cm⁻¹": {"r²SCAN": 2506, "HSE06": 2493, "PBEsol": 2364, "RPBE": 2404}, "methods'_range_as_%_of_their_mean": 5.8}, {"r²SCAN_wavenumber_cm⁻¹": 1371, "degeneracy": 1, "lies": "56% above the host's phonon bands", "motion": "H#2 moves across its bonds to Al#3 and Al#4: a bend, or wag.", "shares_of_its_kinetic_energy": {"H#2": 0.94}, "moves_for_a_longest_of_1": {"H#2": "0.83 -0.56 -0.07"}, "changes_of_bonds_with_those_moves": {"H#2–Al#4": 0.12}, "direction_of_H#2's_move": "86° from the c axis", "isotopes_in_r²SCAN": [{"change": "D in place of H at H#2", "wavenumber_cm⁻¹": 1002, "shift_cm⁻¹": -368.5, "ratio_of_H's_to_D's": 1.368}], "by_method_with_80_sites_and_one_k_point_cm⁻¹": {"r²SCAN": 1390, "HSE06": 1360, "PBEsol": 1311, "RPBE": 1343}, "methods'_range_as_%_of_their_mean": 5.8}, {"r²SCAN_wavenumber_cm⁻¹": 1003, "degeneracy": 1, "lies": "14% above the host's phonon bands", "motion": "H#2 moves across its bonds to Al#3 and Al#4: a bend, or wag.", "shares_of_its_kinetic_energy": {"H#2": 0.79}, "moves_for_a_longest_of_1": {"H#2": "-0.55 -0.84 0.02"}, "changes_of_bonds_with_those_moves": {"H#2–Al#4": 0.16}, "direction_of_H#2's_move": "89° from the c axis", "isotopes_in_r²SCAN": [{"change": "D in place of H at H#2", "no_value": "It then mixes with other modes, or no longer counts as local."}], "by_method_with_80_sites_and_one_k_point_cm⁻¹": {"r²SCAN": 1010, "HSE06": 990, "PBEsol": 948, "RPBE": 967}, "methods'_range_as_%_of_their_mean": 6.4}], "light_atoms_in_r²SCAN": [{"atom": "H#2", "neighbours_Å": {"Al#3": 1.541, "Al#4": 1.623}, "angle_between_them_°": 166, "principal_axes": [{"axis": "0.07 -0.02 1.00", "force_constant_eV/Å²": 23.2, "own_wavenumber_cm⁻¹": 2502, "quartiles_cm⁻¹": [2520, 2520, 2520]}, {"axis": "0.83 -0.56 -0.07", "force_constant_eV/Å²": 6.62, "own_wavenumber_cm⁻¹": 1336, "quartiles_cm⁻¹": [1370, 1370, 1370]}, {"axis": "0.56 0.83 -0.02", "force_constant_eV/Å²": 3.16, "own_wavenumber_cm⁻¹": 924, "quartiles_cm⁻¹": [1000, 1000, 1000]}], "harmonic_zero_point_energy_saved_by_D_meV": 85}, {"atom": "F#1", "neighbours_Å": {"Al#5": 1.709, "Al#3": 1.832}, "angle_between_them_°": 119, "principal_axes": [{"axis": "-0.38 0.71 -0.59", "force_constant_eV/Å²": 26.3, "own_wavenumber_cm⁻¹": 613, "quartiles_cm⁻¹": [360, 670, 760]}, {"axis": "-0.58 0.32 0.75", "force_constant_eV/Å²": 12.0, "own_wavenumber_cm⁻¹": 414, "quartiles_cm⁻¹": [230, 320, 490]}, {"axis": "0.72 0.63 0.29", "force_constant_eV/Å²": 8.48, "own_wavenumber_cm⁻¹": 348, "quartiles_cm⁻¹": [250, 280, 370]}]}], "bonds_by_method_with_80_sites_and_one_k_point_Å": {"H#2–Al#3": {"r²SCAN": 1.541, "HSE06": 1.54, "PBEsol": 1.568, "RPBE": 1.557}, "F#1–Al#5": {"r²SCAN": 1.705, "HSE06": 1.704, "PBEsol": 1.72, "RPBE": 1.723}}, "host_crystal": {"primitive_cell_Å": ["-4.7596 0.0000 0.0000", "2.3798 -4.1219 0.0000", "-2.3798 1.3740 4.3321"], "supercell_matrices": {"190 sites": [[-2, -3, -1], [0, 2, -1], [3, 0, -1]], "80 sites": [[-2, -2, 0], [-2, 0, 0], [0, 0, -2]]}}, "run_times": ["r²SCAN relaxation, force constants and local modes, in VASP, in the small cell (81 atoms): 2,918 s on 16 vCPUs (AMD EPYC).", "r²SCAN relaxation, force constants and local modes, in VASP, in the main cell (191 atoms): 3,969 s on 32 vCPUs (AMD EPYC).", "r²SCAN relaxation and displacements, in VASP, in the small cell (81 atoms): 842 s on 16 vCPUs (AMD EPYC).", "HSE06 relaxation and displacements, in VASP, in the small cell (81 atoms): 2,348 s on 16 vCPUs (AMD EPYC).", "PBEsol relaxation and displacements, in VASP, in the small cell (81 atoms): 473 s on 16 vCPUs (Intel Xeon).", "RPBE relaxation and displacements, in VASP, in the small cell (81 atoms): 452 s on 16 vCPUs (AMD EPYC).", "r²SCAN single point at another spin, in VASP, in the small cell (81 atoms): 83 s on 16 vCPUs (AMD EPYC)."]}